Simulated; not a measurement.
{"formula": "LaNb2Ni9", "space_group": "R-3m", "property": "orbital make-up of the electronic states", "method": {"name": "r²SCAN, with Löwdin's projections of the states", "program": "our DFT code", "known_error": "In our tests on 61 crystals, our DFT code and VASP agreed within 0.05 eV on a centre and 1 point on a share nine times in ten, but another choice of orbitals often changes a share by 10 to 60% of itself, and typically moves a centre by 0.1 eV, or by 0.3 for an early metal's d and 0.7 for a metal's p."}, "notes": ["Our DFT code projects the states on free atoms' orbitals, made orthogonal by Löwdin's method, and our own script averages over energy, so counts and shares are approximate.", "A shell's centre is the mean energy of the middle 80% of its filled states, over all its element's atoms, and its marks are the means around their 10% and 90% points. Its count includes its share of the bonds, so a formally empty shell has one too.", "Energies are from the Fermi level, and states are counted down to −12 eV, or −17 for La 5d and Nb 4d. A shell may have gaps between its marks, so its centre is a mean and needn't be a level. Weight in a distant band can pull a mark far out, and the centre too.", "Densities of states are of both spins, and are converged to about 5%, except beside narrow peaks and in dips. Those at the Fermi level are averaged over about 0.1 eV, so beside a steep edge they take in its tail.", "The rest of the states lies in shells that aren't named, such as most elements' outer s, or in no orbital, as between the atoms. Most metals' empty p shells aren't projected on, so their neighbours' counts and shares take in part of that weight.", "The d shell of La is wide enough to take in part of the neighbours' states, so its weight in the filled states and at the Fermi level can be too high.", "The f shell of La is empty in the free atom, so its count is mixed in from other states, and its weight in the filled states and at the Fermi level depends much on the projection."], "caution": "The crystal's structure or ground state is in some doubt; see the notes after the results.", "values": {"filled_shells": {"La 5d": {"electrons_per_atom": 2.7, "centre_eV": -2.94, "lower_mark_eV": -5.1, "upper_mark_eV": -0.7}, "La 4f": {"electrons_per_atom": 0.3, "centre_eV": -1.9, "lower_mark_eV": -3.6, "upper_mark_eV": -0.4}, "Nb 4d": {"electrons_per_atom": 4.3, "centre_eV": -2.66, "lower_mark_eV": -4.9, "upper_mark_eV": -0.4}, "Ni 3d": {"electrons_per_atom": 8.8, "centre_eV": -2.1, "lower_mark_eV": -3.7, "upper_mark_eV": -0.6}}, "states_at_the_fermi_level_per_eV_per_atom": 0.71, "mean_states_per_eV_per_atom_in_ranges_from_the_fermi_level": {"−1.5 to 0 eV": 1.82, "−0.3 to 0 eV": 1.04, "0 to 0.3 eV": 0.72, "0 to 1.5 eV": 0.81}, "shares_at_the_fermi_level_percent": {"Ni 3d": 65, "Nb 4d": 19, "La 5d": 4, "La 4f": 1, "the rest": 11}, "states_at_the_fermi_level_per_eV_per_atom_of_its_element": {"La 5d": 0.33, "La 4f": 0.051, "Nb 4d": 0.82, "Ni 3d": 0.62}}, "structure": {"cell": {"a": 4.824, "c": 23.62}, "sites": [["La", "3a", 0, 0, 0], ["Nb", "6c", 0, 0, 0.1446], ["Ni", "3b", 0, 0, 0.5], ["Ni", "6c", 0, 0, 0.3332], ["Ni", "18h", 0.1644, 0.8356, 0.246]], "relaxed_in": "r²SCAN", "starting_structure": "a guess, made by putting other elements into a known structure and scaling its cell"}, "ground_state": {"method": "r²SCAN", "program": "our DFT code", "energy_above_hull_meV_per_atom": 89, "magnetic_order": "antiferromagnetic", "kind_of_order_is_decided_in_this_method": false}, "notes_on_the_results": {"notes": ["Within 1.5 eV of the Fermi level the density of states, per eV and atom and averaged over about 0.1 eV, is highest (2.56) at −1.05 eV. Within 1.5 eV of the Fermi level it is lowest (0.50) at +1.45 eV.", "The remaining notes are on the crystal's structure and ground state.", "The magnetic order is undecided, since the lowest states are too close to rank with confidence. DFT often gives a metal weak moments that the real one lacks, so this one's may not be real."]}, "run_times": {"this_property": ["Our DFT code, r²SCAN single point with density of states (24 atoms, 9×9×9 k-mesh, 16×16×16 k-mesh for the density of states, spin-polarised): 4.2 min on 16 vCPUs (AMD EPYC)."]}}